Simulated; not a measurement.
{"series": "Single impacts of Ar on bare Si₀.₅Ge₀.₅(100), with buckled dimers (p(2×2)), along the normal, aimed at a point 0.1 Å from the middle of the widest gap between the top atoms", "what_changes": "the impact's energy", "about": "These values are gathered from the members' own records, and the series may have further members that aren't given here. A pair of members is compared in the methods that have both. The methods disagree on it if two put it in opposite orders, each by more than any stated margin, and it's otherwise too close to tell if one is within that margin. Signs are counted likewise. A percentage is null where the mean size is within the margin. Agreement between methods doesn't show that they're right.", "quantities": [{"quantity": "the share of its energy that the projectile takes away, in %", "methods_and_checks": ["Each value is from one trajectory of a neutral atom into a slab at rest, by Born–Oppenheimer dynamics in VASP in the functional that is named. It hasn't been checked against measurements. The periodic cells are small, which can change what leaves and the damage. Such cells were tested against much larger ones with Ar, on a learned potential. Where either cell lost an atom off its top, both lost as many in about 70%. The counts of broken bonds differed by 28% of their mean. Bonds are judged by distance."], "members": [{"member": "15 eV", "note": "In r²SCAN: The Ar is reflected, and keeps 5.35 eV (35.7% of its energy). Nothing else leaves within 335 fs. No bond is left broken or new.", "r²SCAN": 35.7}, {"member": "25 eV", "note": "In r²SCAN: The Ar is reflected, and keeps 6.71 eV (26.8% of its energy). Nothing else leaves within 527 fs. Once relaxed, atoms of the slab that have moved by over 1 Å: 1 Ge and 1 Si (the deepest began 4.4 Å beneath the host's top). The furthest move is 2.50 Å. Bonds between its remaining atoms that are broken: 3 Si–Si and 3 Ge–Ge. New ones: 6 Ge–Si (2.41 to 2.43 Å). That is only a rearrangement, within 0.2 eV of the untouched slab's energy.", "r²SCAN": 26.8}, {"member": "35 eV", "note": "In r²SCAN: The Ar is reflected, and keeps 8.05 eV (23.0% of its energy). Nothing else leaves within 478 fs. Once relaxed, atoms of the slab that have moved by over 1 Å: 1 Ge and 2 Si (the deepest began 4.4 Å beneath the host's top), of which 1 took a like atom's place. The furthest move is 3.98 Å. Bonds between its remaining atoms that are broken: 4 Ge–Si, 3 Si–Si and 3 Ge–Ge. New ones: 6 Ge–Si and 3 Si–Si (2.20 to 2.61 Å). Its own record lists a doubt.", "r²SCAN": 23.0}, {"member": "50 eV", "note": "In r²SCAN: The Ar is reflected, and keeps 9.37 eV (18.7% of its energy). Nothing else leaves within 416 fs. Once relaxed, atoms of the slab that have moved by over 1 Å: 1 Si (it began 4.4 Å beneath the host's top). The furthest move is 4.53 Å. Bonds between its remaining atoms that are broken: 3 Si–Si and 1 Ge–Si. New ones: 6 Ge–Si and 3 Si–Si (2.42 to 2.85 Å). Its own record lists a doubt.", "r²SCAN": 18.7}]}, {"quantity": "the projectile's greatest depth beneath the host's highest atom, in Å", "methods_and_checks": ["Each value is from one trajectory of a neutral atom into a slab at rest, by Born–Oppenheimer dynamics in VASP in the functional that is named. It hasn't been checked against measurements."], "members": [{"member": "15 eV", "r²SCAN": 1.42}, {"member": "25 eV", "r²SCAN": 1.75}, {"member": "35 eV", "note": "Its own record lists a doubt.", "r²SCAN": 1.89}, {"member": "50 eV", "note": "Its own record lists a doubt.", "r²SCAN": 2.03}]}, {"quantity": "the greatest kinetic energy of any of the slab's atoms, in eV", "methods_and_checks": ["Each value is from one trajectory of a neutral atom into a slab at rest, by Born–Oppenheimer dynamics in VASP in the functional that is named. It hasn't been checked against measurements."], "members": [{"member": "15 eV", "r²SCAN": 2.75}, {"member": "25 eV", "r²SCAN": 8.1}, {"member": "35 eV", "note": "Its own record lists a doubt.", "r²SCAN": 14.27}, {"member": "50 eV", "note": "Its own record lists a doubt.", "r²SCAN": 23.66}]}, {"quantity": "the potential energy at the step with the greatest force on the projectile, in eV", "methods_and_checks": ["Single points in VASP on structures from one r²SCAN trajectory for each member, counted from the slab at rest and the projectile far away. All the methods share those structures, and what an impact leaves is partly chance, so their agreement doesn't make a jump between members a trend. No such energy has been checked against a measurement."], "members": [{"member": "15 eV", "r²SCAN": 10.04, "r²SCAN+rVV10": 9.83, "PBEsol": 9.21, "RPBE": 10.58}, {"member": "25 eV", "r²SCAN": 15.56, "r²SCAN+rVV10": 15.34, "PBEsol": 14.47, "RPBE": 16.08}, {"member": "35 eV", "note": "Its own record lists a doubt.", "r²SCAN": 21.07, "r²SCAN+rVV10": 20.84, "PBEsol": 19.81, "RPBE": 21.55}, {"member": "50 eV", "note": "Its own record lists a doubt.", "r²SCAN": 28.94, "r²SCAN+rVV10": 28.72, "PBEsol": 27.5, "RPBE": 29.38}], "agreement": {"margin": 0.2, "all methods": {"on_each_member's_sign": {"agree": 4, "disagree": 0}, "on_each_pair's_order": {"agree": 6, "disagree": 0}}, "r²SCAN+rVV10 against r²SCAN": {"on_each_member's_sign": {"agree": 4, "disagree": 0}, "on_each_pair's_order": {"agree": 6, "disagree": 0}, "mean_difference": -0.22, "mean_absolute_difference_as_percent_of_the_mean_size": 1.2, "mean_absolute_difference_in_changes_between_members_as_percent_of_their_mean_size": 0.1}, "PBEsol against r²SCAN": {"on_each_member's_sign": {"agree": 4, "disagree": 0}, "on_each_pair's_order": {"agree": 6, "disagree": 0}, "mean_difference": -1.16, "mean_absolute_difference_as_percent_of_the_mean_size": 6.1, "mean_absolute_difference_in_changes_between_members_as_percent_of_their_mean_size": 3.2}, "RPBE against r²SCAN": {"on_each_member's_sign": {"agree": 4, "disagree": 0}, "on_each_pair's_order": {"agree": 6, "disagree": 0}, "mean_difference": 0.495, "mean_absolute_difference_as_percent_of_the_mean_size": 2.6, "mean_absolute_difference_in_changes_between_members_as_percent_of_their_mean_size": 0.5}}}, {"quantity": "the lasting energy of the relaxed slab and of all that left it, in eV", "methods_and_checks": ["Single points in VASP on structures from one r²SCAN trajectory for each member, counted from the slab at rest and the projectile far away. All the methods share those structures, and what an impact leaves is partly chance, so their agreement doesn't make a jump between members a trend. No such energy has been checked against a measurement. The periodic cells are small, which can change what leaves and the damage. Such cells were tested against much larger ones with Ar, on a learned potential. Where either cell lost an atom off its top, both lost as many in about 70%. The counts of broken bonds differed by 28% of their mean. Bonds are judged by distance."], "members": [{"member": "15 eV", "note": "No bond is left broken or new."}, {"member": "25 eV", "note": "One k-point couples the damage to its periodic images, so each method's value includes +0.05 eV, by which a shifted 2×2 mesh changes r²SCAN's on the same structures.", "r²SCAN": 0.05, "r²SCAN+rVV10": 0.05, "PBEsol": 0.02, "RPBE": 0.1}, {"member": "35 eV", "note": "One k-point couples the damage to its periodic images, so each method's value includes +0.59 eV, by which a shifted 2×2 mesh changes r²SCAN's on the same structures. Its own record lists a doubt.", "r²SCAN": 4.49, "r²SCAN+rVV10": 4.52, "PBEsol": 4.03, "RPBE": 3.51}, {"member": "50 eV", "note": "One k-point couples the damage to its periodic images, so each method's value includes +0.87 eV, by which a shifted 2×2 mesh changes r²SCAN's on the same structures. Its own record lists a doubt.", "r²SCAN": 7.83, "r²SCAN+rVV10": 7.79, "PBEsol": 6.6, "RPBE": 6.89}], "agreement": {"margin": 0.3, "all methods": {"on_each_member's_sign": {"agree": 2, "disagree": 0, "too_close_to_tell": 1}, "on_each_pair's_order": {"agree": 3, "disagree": 0}}, "r²SCAN+rVV10 against r²SCAN": {"on_each_member's_sign": {"agree": 2, "disagree": 0, "too_close_to_tell": 1}, "on_each_pair's_order": {"agree": 3, "disagree": 0}, "mean_difference": -0.00333, "mean_absolute_difference_as_percent_of_the_mean_size": 0.6, "mean_absolute_difference_in_changes_between_members_as_percent_of_their_mean_size": 0.9}, "PBEsol against r²SCAN": {"on_each_member's_sign": {"agree": 2, "disagree": 0, "too_close_to_tell": 1}, "on_each_pair's_order": {"agree": 3, "disagree": 0}, "mean_difference": -0.573, "mean_absolute_difference_as_percent_of_the_mean_size": 13.9, "mean_absolute_difference_in_changes_between_members_as_percent_of_their_mean_size": 15.4}, "RPBE against r²SCAN": {"on_each_member's_sign": {"agree": 2, "disagree": 0, "too_close_to_tell": 1}, "on_each_pair's_order": {"agree": 3, "disagree": 0}, "mean_difference": -0.623, "mean_absolute_difference_as_percent_of_the_mean_size": 15.9, "mean_absolute_difference_in_changes_between_members_as_percent_of_their_mean_size": 13.2}}}]}